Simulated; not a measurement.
{"property": "how strain changes a point defect's energies", "host": "monoclinic ZrO2", "formula": "ZrO2", "defect": "La on a site of Zr", "symbol": "La_Zr", "method": "Plane-wave PAW DFT, in a supercell of 144 sites with one k-point away from Γ, Gaussian smearing of 0.01 eV and no symmetry, at 0 K and without vibrations, dispersion or spin–orbit coupling. Each charge starts from its own lowest site, structure and spin, which a search of many sites, rebonded shapes and random moves had found in r²SCAN and HSE06, without strain and with an older build. HSE06 relaxed the atoms to 0.005 eV/Å without strain, and to 0.01 at each strain of the series. DD-r²SCAN and r²SCAN each moved the atoms again, without strain. Each method has its own lattice and elastic constants, and its cutoff's middle is 510 eV in HSE06, 570 eV in DD-r²SCAN and 570 eV in r²SCAN. DD-r²SCAN is a dielectric-dependent global hybrid on r²SCAN, whose 20.6% of exact exchange is the inverse of r²SCAN's optical permittivity. Each relaxed cell was searched for lower electronic states. A strained one starts from the unstrained structure and magnetic order, so another form may come lower under strain. Dipoles come from the stress less the perfect supercell's, averaged over the defect's own symmetry. Charged formation energies have Kumagai and Oba's correction, with r²SCAN's static permittivity and its slope in the strain. Their dipoles take the band edge's own slope, in place of the program's estimated offset.", "known_error": "Against measurements, and as a share of their mean size, HSE06 missed the volumes of 12 dopants in Si, Ge, GaAs and diamond by 20% on average, the pressure shifts of 16 levels in Si, Ge, GaAs and InP by 19%, and the traceless dipoles of 6 defects in Si and diamond by 26%, with every clear sign right. Most of those levels' shifts are largely the band's own. No other host was checked, and so no oxide or nitride.", "definitions": "Strain and stress are positive in tension. The conventional cell's a lies along x and its b in the plane of x and y, and tensors are listed as xx, yy, zz, yz, xz and xy. The elastic dipole is minus the formation energy's slope in the strain, with the atoms' chemical potentials fixed. The relaxation volume is that energy's slope in the pressure, where 1 Å³ is 6.24 meV/GPa. It's the crystal's change of volume at a fixed number of sites. An atom's listed neighbours are only its nearest, and may leave out bonds that are over about a tenth longer. A charged defect's values depend on where its electrons go, and have the Fermi level tied to the valence band's top unless they name the conduction band. Where a strain splits either edge, dipoles and slopes take its mean, while the series takes the highest valence state and the lowest conduction one. Under biaxial strain the crystal is a film on the named plane with a free face, and under uniaxial stress a bar along the named direction with free sides, both by linear elasticity. The values hold only for the printed form and its copies under the host's symmetry. Any form on an unlike site or along an unlike bond wasn't strained, though it can lie close in energy and have slopes of the other sign.", "notes": ["By the search it can also take the charge 0, +1 and +2, at which it wasn't strained.", "At a biaxial strain of -2% in HSE06, the charge -1 may have changed its form, as an atom moved 0.32 Å."], "host_crystal": {"space_group": "P2_1/c", "a_b_c_Å": {"HSE06": [5.15, 5.197, 5.323], "DD-r²SCAN": [5.135, 5.199, 5.305], "r²SCAN": [5.153, 5.225, 5.33]}, "β_in_HSE06_degrees": 99.6, "volume_per_atom_Å3": {"HSE06": 11.71, "DD-r²SCAN": 11.65, "r²SCAN": 11.8}, "bulk_modulus_GPa": {"HSE06": 203, "DD-r²SCAN": 185, "r²SCAN": 176}, "elastic_constants_in_HSE06_GPa": {"C11": 344, "C12": 177, "C13": 107, "C15": 45, "C22": 393, "C23": 170, "C25": -6, "C33": 293, "C35": 1, "C44": 87, "C46": -10, "C55": 92, "C66": 130}, "band_gap_eV": {"HSE06": 5.3, "DD-r²SCAN": 6.02, "r²SCAN": 4.15}, "gap_under_pressure_meV_per_GPa": {"HSE06": -3.6, "DD-r²SCAN": 1.9, "r²SCAN": 0.8}, "dipole_to_add_per_unit_charge_for_the_conduction_band_in_HSE06_eV": [0.1, 3.7, -3.5, 0.0, -2.1, 0.0]}, "states": [{"charge": -1, "net_spin_μB": 0, "structure_in_HSE06": {"point_group_within_0.1_Å": "1", "in_words": "One La has 7 O at 2.25 to 2.44 Å, and lies on a site of Zr, which in the perfect crystal has 7 neighbours at a mean 2.15 Å.", "nearest_atoms_Å": ["La 0.00 0.00 0.00", "O -1.91 -1.09 -0.45", "O -1.20 1.76 0.75", "O 0.84 -1.55 1.51", "O -0.79 0.78 -2.11", "O 1.72 1.27 -1.12", "O 1.28 -1.60 -1.32", "O 1.23 1.20 1.73"]}, "Bader_charges_and_volumes_in_HSE06": "La +2.18 e and 16.3 Å³; the perfect host's O -1.36 e and 12.7 Å³; the perfect host's Zr +2.73 e and 9.8 Å³", "elastic_dipole_eV": {"HSE06": [21.9, 19.7, 14.0, 0.6, 2.8, -2.5], "DD-r²SCAN": [22.0, 20.4, 13.2, 0.6, 3.4, -2.6], "r²SCAN": [20.9, 19.2, 12.4, 0.6, 3.3, -2.3]}, "relaxation_volume_Å3": {"HSE06": 13.8, "DD-r²SCAN": 13.9, "r²SCAN": 13.9}, "relaxation_volume_with_the_Fermi_level_at_the_conduction_band_Å3": {"HSE06": 14.3, "DD-r²SCAN": 13.6, "r²SCAN": 13.8}, "slopes_of_the_formation_energy": {"meV_per_%_of_biaxial_strain": {"(0 0 1)": {"HSE06": -272, "DD-r²SCAN": -279, "r²SCAN": -263}}, "meV_per_%_of_strain_under_uniaxial_stress": {"[1 0 0]": {"HSE06": -108, "DD-r²SCAN": -108, "r²SCAN": -102}}}}], "agreement_of_the_methods": "Each of the defect's volumes and slopes has 3 methods. Of the 4 that aren't close to zero, they agree on every sign, and their range is a median 5% of the largest size.", "series_in_HSE06": {"hydrostatic_pressure": {"volume_change_%": [-1.5, 0.0, 1.5], "pressure_GPa": [2.91, 0.0, -3.05], "band_gap_eV": [5.294, 5.296, 5.311], "charge_-1": {"change_in_formation_energy_meV": [255, 0, -265], "mean_distance_from_La_to_its_7_nearest_O_Å": [2.349, 2.358, 2.369]}}, "biaxial_strain_on_(0 0 1)": {"strain_%": [-2.0, -1.0, 0.0, 1.0, 2.0], "stress_GPa": [-8.19, -4.09, 0.0, 3.97, 7.74], "volume_change_per_unit_strain": 1.05, "band_gap_eV": [5.553, 5.396, 5.296, 5.226, 5.17], "rise_of_the_valence_top_beyond_its_mean_slope_meV": [-42, -12, 0, -10, -36], "charge_-1": {"change_in_formation_energy_meV": [498, 273, 0, -265, -510], "mean_distance_from_La_to_its_7_nearest_O_Å": [2.349, 2.351, 2.358, 2.367, 2.377]}}, "uniaxial_stress_along_[1 0 0]": {"strain_%": [-1.0, 0.0, 1.0], "stress_GPa": [-2.3, 0.0, 2.43], "volume_change_per_unit_strain": 0.47, "band_gap_eV": [5.296, 5.296, 5.285], "charge_-1": {"change_in_formation_energy_meV": [104, 0, -113], "mean_distance_from_La_to_its_7_nearest_O_Å": [2.356, 2.358, 2.36]}}}, "run_times": ["HSE06 relaxation and search for lower states of the perfect supercell, in the DFT code (144 atoms): 37 s on one H200.", "HSE06 relaxation and search for lower states, in the DFT code (144 atoms): 31 s on one H200.", "HSE06 relaxations and searches for lower states under strain of the perfect supercell, in the DFT code, 2 runs (144 atoms): 54 to 107 s each on one H100.", "HSE06 relaxations and searches for lower states under strain of the perfect supercell, in the DFT code (144 atoms): 51 s on one H200.", "HSE06 relaxations and searches for lower states under strain, in the DFT code (144 atoms): 206 s on one H200.", "DD-r²SCAN relaxation and search for lower states of the perfect supercell, in the DFT code (144 atoms): 49 s on one H200.", "DD-r²SCAN relaxation and search for lower states, in the DFT code (144 atoms): 42 s on one H200.", "r²SCAN relaxation and search for lower states of the perfect supercell, in the DFT code (144 atoms): 147 s on 8 vCPUs (AMD EPYC).", "r²SCAN relaxation and search for lower states, in the DFT code (144 atoms): 256 s on 8 vCPUs (Intel Xeon)."]}